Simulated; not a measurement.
{"series": "Paramagnetic Ag on a cation's site, where that cation's formal charge and the defect's charge add to +2, with S = 1/2", "what_changes": "the host or the site, and with them perhaps the atom that holds the spin", "about": "These values are gathered from the members' own records, and the series may have further members that aren't given here. A pair of members is compared in the methods that have both. The methods disagree on it if two put it in opposite orders, each by more than any stated margin, and it's otherwise too close to tell if one is within that margin. Signs are counted likewise. A percentage is null where the mean size is within the margin. Agreement between methods doesn't show that they're right.", "quantities": [{"quantity": "the isotropic hyperfine coupling of ¹⁰⁷Ag, in MHz", "methods_and_checks": ["These are calculated by DFT in VASP, in HSE06, a dielectric-dependent PBE0, r²SCAN and PBEsol, all at HSE06's static structure, with no spin–orbit coupling. Even in the hybrids, a small isotropic part can be off by tens of per cent or more for that reason, as each record's tests on radicals show. Each cell has one k-point. For the same spin density a coupling goes as 1/S. Against measured couplings, HSE06's median error in size was 7% for nuclei other than transition-metal guests' own, which passed our check, and 39% for those, which missed it: d³ and d⁵ ions were too small, and the d⁷ and d⁸ ions of Co, Ni and Cu too large."], "members": [{"member": "Ag_Al(-1) in wurtzite AlN", "HSE06": 81.1, "DD-PBE0": 80.1, "r²SCAN": 62.7, "PBEsol": 31.7}, {"member": "Ag_Al(-1) in α-Al₂O₃", "note": "its own record has a further note. The energy changes little in HSE06 as the spin is shared otherwise among its atoms, so a real centre may share it otherwise, or show an average.", "HSE06": 102.0, "DD-PBE0": 115.0, "r²SCAN": 91.3, "PBEsol": 52.0}, {"member": "Ag_Ga(-1) in crystalline InGaZnO₄, with Ga and Zn ordered in rows", "HSE06": 88.2, "DD-PBE0": 88.4, "r²SCAN": 74.6, "PBEsol": 34.7}, {"member": "Ag_Ga(-1) in wurtzite GaN", "HSE06": 86.5, "DD-PBE0": 76.9, "r²SCAN": 68.9, "PBEsol": 36.6}, {"member": "Ag_Ga(-1) in zinc-blende GaAs", "note": "its one k-point may be rough", "HSE06": 29.0, "DD-PBE0": 17.5, "r²SCAN": 22.0, "PBEsol": 7.93}, {"member": "Ag_Ga(-1) in zinc-blende GaP", "HSE06": 36.1, "DD-PBE0": 24.9, "r²SCAN": 27.1, "PBEsol": 11.3}, {"member": "Ag_Ga(-1) in β-Ga₂O₃", "note": "on site 2 of Ga's 2 kinds (6 O at a mean 2.00 Å in the crystal)", "HSE06": 109.0, "DD-PBE0": 113.0, "r²SCAN": 101.0, "PBEsol": 56.9}, {"member": "Ag_Ge(-2) in rutile GeO₂", "HSE06": 88.9, "DD-PBE0": 89.9, "r²SCAN": 83.5, "PBEsol": 45.8}, {"member": "Ag_Hf(-2) in Hf₀.₅Zr₀.₅O₂ in hafnia's polar orthorhombic form, with Hf and Zr in alternate (001) planes", "note": "a small coupling of Zr is rough", "HSE06": 116.0, "DD-PBE0": 108.0, "r²SCAN": 106.0, "PBEsol": 59.5}, {"member": "Ag_Hf(-2) in monoclinic HfO₂", "HSE06": 120.0, "DD-PBE0": 115.0, "r²SCAN": 112.0, "PBEsol": 62.9}, {"member": "Ag_In(-1) in bixbyite In₂O₃", "note": "on site 2 of In's 2 kinds (6 O at a mean 2.19 Å in the crystal)", "HSE06": 127.0, "DD-PBE0": 124.0, "r²SCAN": 115.0, "PBEsol": 65.8}, {"member": "Ag_In(-1) in zinc-blende InP", "note": "its one k-point may be rough", "HSE06": 39.9, "DD-PBE0": 27.1, "r²SCAN": 28.6, "PBEsol": 12.7}, {"member": "Ag_Mg(0) in rock-salt MgO", "HSE06": 112.0, "DD-PBE0": 129.0, "r²SCAN": 97.8, "PBEsol": 56.2}, {"member": "Ag_Si(-2) in α-quartz SiO₂", "HSE06": -33.9, "DD-PBE0": -9.82, "r²SCAN": -42.9, "PBEsol": -75.1}, {"member": "Ag_Si(-2) in β-Si₃N₄", "HSE06": 68.7, "DD-PBE0": 69.7, "r²SCAN": 56.9, "PBEsol": 31.2}, {"member": "Ag_Sn(-2) in rutile SnO₂", "HSE06": 91.4, "DD-PBE0": 91.5, "r²SCAN": 86.7, "PBEsol": 47.8}, {"member": "Ag_Ti(-2) in rutile TiO₂", "HSE06": 86.1, "DD-PBE0": 67.6, "r²SCAN": 73.7, "PBEsol": 36.1}, {"member": "Ag_Ti(-2) in tetragonal SrTiO₃", "note": "its own record has a further note", "HSE06": 89.9, "DD-PBE0": 79.2, "r²SCAN": 80.9, "PBEsol": 44.1}, {"member": "Ag_Zn(0) in wurtzite ZnO", "HSE06": 103.0, "DD-PBE0": 100.0, "r²SCAN": 77.0, "PBEsol": 42.1}, {"member": "Ag_Zr(-2) in monoclinic ZrO₂", "note": "a small coupling of Zr is rough", "HSE06": 123.0, "DD-PBE0": 115.0, "r²SCAN": 114.0, "PBEsol": 63.6}], "agreement": {"margin": 1.0, "all methods": {"on_each_member's_sign": {"agree": 20, "disagree": 0}, "on_each_pair's_order": {"agree": 163, "disagree": 18, "too_close_to_tell": 9}}, "DD-PBE0 against HSE06": {"on_each_member's_sign": {"agree": 20, "disagree": 0}, "on_each_pair's_order": {"agree": 171, "disagree": 11, "too_close_to_tell": 8}, "mean_difference": -2.1, "mean_absolute_difference_as_percent_of_the_mean_size": 9.4, "mean_absolute_difference_in_changes_between_members_as_percent_of_their_mean_size": 28.3}, "r²SCAN against HSE06": {"on_each_member's_sign": {"agree": 20, "disagree": 0}, "on_each_pair's_order": {"agree": 180, "disagree": 4, "too_close_to_tell": 6}, "mean_difference": -11.4, "mean_absolute_difference_as_percent_of_the_mean_size": 13.1, "mean_absolute_difference_in_changes_between_members_as_percent_of_their_mean_size": 12.8}, "PBEsol against HSE06": {"on_each_member's_sign": {"agree": 20, "disagree": 0}, "on_each_pair's_order": {"agree": 178, "disagree": 5, "too_close_to_tell": 7}, "mean_difference": -47.0, "mean_absolute_difference_as_percent_of_the_mean_size": 54.3, "mean_absolute_difference_in_changes_between_members_as_percent_of_their_mean_size": 31.9}}}, {"quantity": "the net spin in the space that is nearer to the guest than to any other atom, in electrons", "methods_and_checks": ["These are calculated by DFT in VASP, in HSE06, a dielectric-dependent PBE0, r²SCAN and PBEsol, all at HSE06's static structure, with no spin–orbit coupling. Even in the hybrids, a small isotropic part can be off by tens of per cent or more for that reason, as each record's tests on radicals show. Each cell has one k-point. For the same spin density a coupling goes as 1/S. Against measured couplings, HSE06's median error in size was 7% for nuclei other than transition-metal guests' own, which passed our check, and 39% for those, which missed it: d³ and d⁵ ions were too small, and the d⁷ and d⁸ ions of Co, Ni and Cu too large."], "members": [{"member": "Ag_Al(-1) in wurtzite AlN", "HSE06": 0.316, "DD-PBE0": 0.316, "r²SCAN": 0.301, "PBEsol": 0.289}, {"member": "Ag_Al(-1) in α-Al₂O₃", "note": "its own record has a further note. The energy changes little in HSE06 as the spin is shared otherwise among its atoms, so a real centre may share it otherwise, or show an average.", "HSE06": 0.541, "DD-PBE0": 0.568, "r²SCAN": 0.495, "PBEsol": 0.462}, {"member": "Ag_Ga(-1) in crystalline InGaZnO₄, with Ga and Zn ordered in rows", "HSE06": 0.5, "DD-PBE0": 0.502, "r²SCAN": 0.449, "PBEsol": 0.411}, {"member": "Ag_Ga(-1) in wurtzite GaN", "HSE06": 0.323, "DD-PBE0": 0.318, "r²SCAN": 0.302, "PBEsol": 0.291}, {"member": "Ag_Ga(-1) in zinc-blende GaAs", "note": "its one k-point may be rough", "HSE06": 0.135, "DD-PBE0": 0.124, "r²SCAN": 0.131, "PBEsol": 0.111}, {"member": "Ag_Ga(-1) in zinc-blende GaP", "HSE06": 0.165, "DD-PBE0": 0.158, "r²SCAN": 0.158, "PBEsol": 0.14}, {"member": "Ag_Ga(-1) in β-Ga₂O₃", "note": "on site 2 of Ga's 2 kinds (6 O at a mean 2.00 Å in the crystal)", "HSE06": 0.558, "DD-PBE0": 0.566, "r²SCAN": 0.511, "PBEsol": 0.475}, {"member": "Ag_Ge(-2) in rutile GeO₂", "HSE06": 0.603, "DD-PBE0": 0.604, "r²SCAN": 0.557, "PBEsol": 0.513}, {"member": "Ag_Hf(-2) in Hf₀.₅Zr₀.₅O₂ in hafnia's polar orthorhombic form, with Hf and Zr in alternate (001) planes", "note": "a small coupling of Zr is rough", "HSE06": 0.532, "DD-PBE0": 0.518, "r²SCAN": 0.48, "PBEsol": 0.442}, {"member": "Ag_Hf(-2) in monoclinic HfO₂", "HSE06": 0.534, "DD-PBE0": 0.526, "r²SCAN": 0.487, "PBEsol": 0.452}, {"member": "Ag_In(-1) in bixbyite In₂O₃", "note": "on site 2 of In's 2 kinds (6 O at a mean 2.19 Å in the crystal)", "HSE06": 0.512, "DD-PBE0": 0.508, "r²SCAN": 0.465, "PBEsol": 0.43}, {"member": "Ag_In(-1) in zinc-blende InP", "note": "its one k-point may be rough", "HSE06": 0.149, "DD-PBE0": 0.141, "r²SCAN": 0.142, "PBEsol": 0.122}, {"member": "Ag_Mg(0) in rock-salt MgO", "HSE06": 0.503, "DD-PBE0": 0.531, "r²SCAN": 0.463, "PBEsol": 0.435}, {"member": "Ag_Si(-2) in α-quartz SiO₂", "HSE06": 0.588, "DD-PBE0": 0.653, "r²SCAN": 0.535, "PBEsol": 0.497}, {"member": "Ag_Si(-2) in β-Si₃N₄", "HSE06": 0.422, "DD-PBE0": 0.423, "r²SCAN": 0.391, "PBEsol": 0.366}, {"member": "Ag_Sn(-2) in rutile SnO₂", "HSE06": 0.595, "DD-PBE0": 0.595, "r²SCAN": 0.541, "PBEsol": 0.482}, {"member": "Ag_Ti(-2) in rutile TiO₂", "HSE06": 0.539, "DD-PBE0": 0.492, "r²SCAN": 0.47, "PBEsol": 0.412}, {"member": "Ag_Ti(-2) in tetragonal SrTiO₃", "note": "its own record has a further note", "HSE06": 0.555, "DD-PBE0": 0.529, "r²SCAN": 0.496, "PBEsol": 0.451}, {"member": "Ag_Zn(0) in wurtzite ZnO", "HSE06": 0.454, "DD-PBE0": 0.45, "r²SCAN": 0.381, "PBEsol": 0.34}, {"member": "Ag_Zr(-2) in monoclinic ZrO₂", "note": "a small coupling of Zr is rough", "HSE06": 0.527, "DD-PBE0": 0.514, "r²SCAN": 0.479, "PBEsol": 0.444}], "agreement": {"margin": 0.02, "all methods": {"on_each_member's_sign": {"agree": 20, "disagree": 0}, "on_each_pair's_order": {"agree": 148, "disagree": 3, "too_close_to_tell": 39}}, "DD-PBE0 against HSE06": {"on_each_member's_sign": {"agree": 20, "disagree": 0}, "on_each_pair's_order": {"agree": 151, "disagree": 1, "too_close_to_tell": 38}, "mean_difference": -0.00075, "mean_absolute_difference_as_percent_of_the_mean_size": 3.1, "mean_absolute_difference_in_changes_between_members_as_percent_of_their_mean_size": 14.0}, "r²SCAN against HSE06": {"on_each_member's_sign": {"agree": 20, "disagree": 0}, "on_each_pair's_order": {"agree": 156, "disagree": 0, "too_close_to_tell": 34}, "mean_difference": -0.0409, "mean_absolute_difference_as_percent_of_the_mean_size": 9.0, "mean_absolute_difference_in_changes_between_members_as_percent_of_their_mean_size": 14.1}, "PBEsol against HSE06": {"on_each_member's_sign": {"agree": 20, "disagree": 0}, "on_each_pair's_order": {"agree": 151, "disagree": 2, "too_close_to_tell": 37}, "mean_difference": -0.0743, "mean_absolute_difference_as_percent_of_the_mean_size": 16.4, "mean_absolute_difference_in_changes_between_members_as_percent_of_their_mean_size": 22.7}}}]}